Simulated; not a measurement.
{"formula": "Sc2Pd3In5", "space_group": "Cmc2_1", "property": "plasma frequency and Fermi velocity", "method": {"name": "r²SCAN", "program": "The DFT code and BoltzTraP2 26.3.1", "known_error": "In our tests on 28 metals, its plasma frequencies missed the measured ones by 13% in the median and were mostly too high, most of all in the magnets Fe and FeSn, at 1.7 and 2.6 times the measured."}, "notes": ["BoltzTraP2 interpolated the bands from 1725 irreducible k-points. The sums over the Fermi surface are at 300 K, without spin–orbit coupling. The plasma frequency is Drude's, unscreened. All electrons are taken to have one mean free path λ, which isn't calculated. Correlations that make electrons heavier are left out."], "structure": {"cell": {"a": 4.402, "b": 26.256, "c": 7.057}, "sites": [["Sc", "4a", 0, 0.0227, 0], ["Sc", "4a", 0, 0.3231, 0.114], ["Pd", "4a", 0, 0.1104, 0.7664], ["Pd", "4a", 0, 0.2746, 0.6196], ["Pd", "4a", 0, 0.4574, 0.7721], ["In", "4a", 0, 0.0958, 0.3782], ["In", "4a", 0, 0.2067, 0.9049], ["In", "4a", 0, 0.2063, 0.3311], ["In", "4a", 0, 0.3778, 0.5271], ["In", "4a", 0, 0.4462, 0.1641]], "relaxed_in": "r²SCAN", "starting_structure": "a guess, made by putting other elements into a known structure and scaling its cell"}, "values": {"plasma_frequency_eV": 3.32, "rms_fermi_velocity_1e5_m_per_s": 4.2, "resistivity_times_mean_free_path_1e-16_ohm_m2": 20.2, "lowest_plasma_frequency_eV": 2.2, "highest_plasma_frequency_eV": 4.45, "resistivity_times_mean_free_path_along_best_axis_1e-16_ohm_m2": 11.9, "resistivity_times_mean_free_path_along_worst_axis_1e-16_ohm_m2": 45.6}, "ground_state": {"method": "r²SCAN", "program": "dft", "energy_above_hull_meV_per_atom": 60, "magnetic_order": "none"}, "notes_on_the_results": {"notes": ["The plasma frequency is 4.45 eV along a, 2.89 along c and 2.20 along b, with a root mean square of 3.32. On their own k-mesh, these sums have 0.49 states per eV and atom at the Fermi level.", "The resistivity times λ is 11.9 × 10⁻¹⁶ Ω m² along a, 23.5 along c and 45.6 along b, with a harmonic mean of 20.2."]}, "run_times": {"this_property": ["r²SCAN single point with band energies, 11 runs (20 atoms, 120 k-points): from 42 s (bands at 62 k-points) to 5.6 min (bands at 575 k-points) on 16 vCPUs (Intel Xeon), summing to 32 min.", "BoltzTraP2, band interpolation and Boltzmann transport, 5 runs (20 atoms): from 3 s (14 bands, 62 irreducible k-points) to 23 s (14 bands, 1,725 irreducible k-points) on 4 vCPUs (AMD EPYC), summing to 38 s.", "Together these used 8.5 vCPU-hours."]}}